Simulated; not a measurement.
{"series": "Whole layers on Ru(0001)", "what_changes": "the metal", "about": "These values are gathered from the members' own records, and the series may have further members that aren't given here. A pair of members is compared in the methods that have both. The methods disagree on it if two put it in opposite orders, each by more than any stated margin, and it's otherwise too close to tell if one is within that margin. Signs are counted likewise. A percentage is null where the mean size is within the margin. Agreement between methods doesn't show that they're right.", "quantities": [{"quantity": "layer 1's energy per atom over the bulk metal, in eV", "methods_and_checks": ["Slab DFT in our DFT code, on pseudomorphic layers in the face's smallest cell, whose stacking r²SCAN+rVV10 chose and each method relaxed (VASP's values are single points). A negative first layer wets. This method missed our own mark against measurements. In r²SCAN+rVV10 the first layer's sign gave the observed growth in 29 of 35 pairs, and wrongly said 'wets' in 1 and 'does not wet' in 5, while guessing that metals alone are wetted gets 29. Most of the latter misses are cobalt's. Real growth needn't be in equilibrium, and no nitride or carbide was among those pairs. On twelve of their own faces, metals' layers, which should be zero, were within 0.04 eV of it (about 1% of their cohesive energies). The smallest cell can hold a layer that isn't stable. "], "members": [{"member": "Ag", "r²SCAN+rVV10": -0.25, "PBEsol": -0.29, "rev-vdW-DF2": -0.27, "RPBE": -0.21}, {"member": "Al", "r²SCAN+rVV10": -1.03, "PBEsol": -0.97, "rev-vdW-DF2": -0.96, "RPBE": -0.85}, {"member": "Au", "note": "Its own record lists doubts.", "r²SCAN+rVV10": -0.41, "PBEsol": -0.45, "rev-vdW-DF2": -0.42, "RPBE": -0.39}, {"member": "Co", "r²SCAN+rVV10": 0.04, "PBEsol": 0.12, "rev-vdW-DF2": 0.09, "RPBE": 0.06}, {"member": "Cu", "r²SCAN+rVV10": -0.2, "PBEsol": -0.22, "rev-vdW-DF2": -0.26, "RPBE": -0.24}, {"member": "Fe", "note": "Its own record lists doubts.", "r²SCAN+rVV10": 0.1, "PBEsol": 0.21, "rev-vdW-DF2": 0.16, "RPBE": 0.13}, {"member": "Ir", "r²SCAN+rVV10": -0.27, "PBEsol": -0.29, "rev-vdW-DF2": -0.29, "RPBE": -0.28}, {"member": "Mo", "r²SCAN+rVV10": 0.22, "PBEsol": 0.17, "rev-vdW-DF2": 0.17, "RPBE": 0.22}, {"member": "Nb", "note": "Its own record lists doubts.", "r²SCAN+rVV10": 0.12, "PBEsol": 0.1, "rev-vdW-DF2": 0.1, "RPBE": 0.17}, {"member": "Ni", "note": "Its own record lists doubts.", "r²SCAN+rVV10": 0.0, "PBEsol": -0.05, "rev-vdW-DF2": -0.09, "RPBE": -0.08}, {"member": "Os", "r²SCAN+rVV10": 0.14, "PBEsol": 0.11, "rev-vdW-DF2": 0.11, "RPBE": 0.13}, {"member": "Pd", "note": "Its own record lists doubts.", "r²SCAN+rVV10": -0.47, "PBEsol": -0.5, "rev-vdW-DF2": -0.49, "RPBE": -0.48}, {"member": "Rh", "r²SCAN+rVV10": -0.3, "PBEsol": -0.3, "rev-vdW-DF2": -0.3, "RPBE": -0.3}, {"member": "Ta", "r²SCAN+rVV10": 0.26, "PBEsol": 0.21, "rev-vdW-DF2": 0.2, "RPBE": 0.29}, {"member": "Ti", "r²SCAN+rVV10": -0.32, "PBEsol": -0.33, "rev-vdW-DF2": -0.33, "RPBE": -0.21}, {"member": "V", "note": "Its own record lists doubts.", "r²SCAN+rVV10": -0.01, "PBEsol": 0.09, "rev-vdW-DF2": 0.07, "RPBE": 0.09}, {"member": "Zn", "r²SCAN+rVV10": -0.83, "PBEsol": -0.8, "rev-vdW-DF2": -0.8, "RPBE": -0.72}], "agreement": {"margin": 0.04, "PBEsol against r²SCAN+rVV10": {"on_each_member's_sign": {"agree": 14, "disagree": 0, "too_close_to_tell": 3}, "on_each_pair's_order": {"agree": 117, "disagree": 0, "too_close_to_tell": 19}, "mean_difference": 0.00118, "mean_absolute_difference_as_percent_of_the_mean_size": 14.9, "mean_absolute_difference_in_changes_between_members_as_percent_of_their_mean_size": 14.6}, "rev-vdW-DF2 against r²SCAN+rVV10": {"on_each_member's_sign": {"agree": 14, "disagree": 0, "too_close_to_tell": 3}, "on_each_pair's_order": {"agree": 115, "disagree": 0, "too_close_to_tell": 21}, "mean_difference": -0.00588, "mean_absolute_difference_as_percent_of_the_mean_size": 13.7, "mean_absolute_difference_in_changes_between_members_as_percent_of_their_mean_size": 13.9}, "RPBE against r²SCAN+rVV10": {"on_each_member's_sign": {"agree": 14, "disagree": 0, "too_close_to_tell": 3}, "on_each_pair's_order": {"agree": 119, "disagree": 1, "too_close_to_tell": 16}, "mean_difference": 0.0318, "mean_absolute_difference_as_percent_of_the_mean_size": 16.9, "mean_absolute_difference_in_changes_between_members_as_percent_of_their_mean_size": 17.6}}}, {"quantity": "layer 2's energy per atom over the bulk metal, in eV", "methods_and_checks": ["Slab DFT in our DFT code, on pseudomorphic layers in the face's smallest cell, whose stacking r²SCAN+rVV10 chose and each method relaxed (VASP's values are single points). A negative first layer wets. This method missed our own mark against measurements. In r²SCAN+rVV10 the first layer's sign gave the observed growth in 29 of 35 pairs, and wrongly said 'wets' in 1 and 'does not wet' in 5, while guessing that metals alone are wetted gets 29. Most of the latter misses are cobalt's. Real growth needn't be in equilibrium, and no nitride or carbide was among those pairs. On twelve of their own faces, metals' layers, which should be zero, were within 0.04 eV of it (about 1% of their cohesive energies). The smallest cell can hold a layer that isn't stable. "], "members": [{"member": "Ag", "r²SCAN+rVV10": 0.06, "PBEsol": 0.06, "rev-vdW-DF2": 0.06, "RPBE": 0.11}, {"member": "Al", "r²SCAN+rVV10": -0.18, "PBEsol": -0.15, "rev-vdW-DF2": -0.17, "RPBE": -0.17}, {"member": "Au", "note": "Its own record lists doubts.", "r²SCAN+rVV10": 0.02, "PBEsol": 0.04, "rev-vdW-DF2": 0.04, "RPBE": 0.04}, {"member": "Co", "r²SCAN+rVV10": 0.11, "PBEsol": 0.14, "rev-vdW-DF2": 0.12, "RPBE": 0.09}, {"member": "Cu", "r²SCAN+rVV10": 0.05, "PBEsol": 0.05, "rev-vdW-DF2": 0.02, "RPBE": 0.01}, {"member": "Fe", "note": "Its own record lists doubts.", "r²SCAN+rVV10": -0.04, "PBEsol": 0.08, "rev-vdW-DF2": 0.05, "RPBE": 0.02}, {"member": "Ir", "r²SCAN+rVV10": 0.1, "PBEsol": 0.09, "rev-vdW-DF2": 0.09, "RPBE": 0.09}, {"member": "Mo", "r²SCAN+rVV10": 0.38, "PBEsol": 0.34, "rev-vdW-DF2": 0.32, "RPBE": 0.32}, {"member": "Nb", "note": "Its own record lists doubts.", "r²SCAN+rVV10": 0.31, "PBEsol": 0.29, "rev-vdW-DF2": 0.27, "RPBE": 0.28}, {"member": "Ni", "note": "Its own record lists doubts.", "r²SCAN+rVV10": 0.21, "PBEsol": 0.23, "rev-vdW-DF2": 0.2, "RPBE": 0.16}, {"member": "Os", "r²SCAN+rVV10": -0.01, "PBEsol": 0.0, "rev-vdW-DF2": 0.0, "RPBE": -0.01}, {"member": "Pd", "note": "Its own record lists doubts.", "r²SCAN+rVV10": 0.04, "PBEsol": 0.03, "rev-vdW-DF2": 0.03, "RPBE": 0.04}, {"member": "Rh", "r²SCAN+rVV10": 0.06, "PBEsol": 0.07, "rev-vdW-DF2": 0.06, "RPBE": 0.05}, {"member": "Ta", "r²SCAN+rVV10": 0.33, "PBEsol": 0.31, "rev-vdW-DF2": 0.29, "RPBE": 0.3}, {"member": "Ti", "r²SCAN+rVV10": 0.13, "PBEsol": 0.08, "rev-vdW-DF2": 0.07, "RPBE": 0.13}, {"member": "V", "note": "Its own record lists doubts.", "r²SCAN+rVV10": -0.1, "PBEsol": -0.14, "rev-vdW-DF2": -0.15, "RPBE": -0.11}, {"member": "Zn", "r²SCAN+rVV10": -0.14, "PBEsol": -0.12, "rev-vdW-DF2": -0.12, "RPBE": -0.12}], "agreement": {"margin": 0.04, "PBEsol against r²SCAN+rVV10": {"on_each_member's_sign": {"agree": 13, "disagree": 0, "too_close_to_tell": 4}, "on_each_pair's_order": {"agree": 101, "disagree": 1, "too_close_to_tell": 34}, "mean_difference": 0.00412, "mean_absolute_difference_as_percent_of_the_mean_size": 19.8, "mean_absolute_difference_in_changes_between_members_as_percent_of_their_mean_size": 22.3}, "rev-vdW-DF2 against r²SCAN+rVV10": {"on_each_member's_sign": {"agree": 12, "disagree": 0, "too_close_to_tell": 5}, "on_each_pair's_order": {"agree": 101, "disagree": 0, "too_close_to_tell": 35}, "mean_difference": -0.00882, "mean_absolute_difference_as_percent_of_the_mean_size": 20.7, "mean_absolute_difference_in_changes_between_members_as_percent_of_their_mean_size": 22.3}, "RPBE against r²SCAN+rVV10": {"on_each_member's_sign": {"agree": 12, "disagree": 0, "too_close_to_tell": 5}, "on_each_pair's_order": {"agree": 105, "disagree": 0, "too_close_to_tell": 31}, "mean_difference": -0.00588, "mean_absolute_difference_as_percent_of_the_mean_size": 18.5, "mean_absolute_difference_in_changes_between_members_as_percent_of_their_mean_size": 20.3}}}, {"quantity": "the first layer buried under the substrate's top one, over lying on it, in eV per atom", "methods_and_checks": ["Slab DFT in our DFT code, on pseudomorphic layers in the face's smallest cell, whose stacking r²SCAN+rVV10 chose and each method relaxed (VASP's values are single points). A negative first layer wets. This method missed our own mark against measurements. In r²SCAN+rVV10 the first layer's sign gave the observed growth in 29 of 35 pairs, and wrongly said 'wets' in 1 and 'does not wet' in 5, while guessing that metals alone are wetted gets 29. Most of the latter misses are cobalt's. Real growth needn't be in equilibrium, and no nitride or carbide was among those pairs. On twelve of their own faces, metals' layers, which should be zero, were within 0.04 eV of it (about 1% of their cohesive energies). The smallest cell can hold a layer that isn't stable. "], "members": [{"member": "Ag", "r²SCAN+rVV10": 1.35, "PBEsol": 1.47, "rev-vdW-DF2": 1.43, "RPBE": 1.38}, {"member": "Al", "r²SCAN+rVV10": 0.17, "PBEsol": 0.21, "rev-vdW-DF2": 0.19, "RPBE": 0.06}, {"member": "Au", "note": "Its own record lists doubts.", "r²SCAN+rVV10": 1.41, "PBEsol": 1.52, "rev-vdW-DF2": 1.47, "RPBE": 1.44}, {"member": "Co", "r²SCAN+rVV10": 0.4, "PBEsol": 0.29, "rev-vdW-DF2": 0.31, "RPBE": 0.3}, {"member": "Cu", "r²SCAN+rVV10": 0.89, "PBEsol": 0.96, "rev-vdW-DF2": 0.97, "RPBE": 0.92}, {"member": "Fe", "note": "Its own record lists doubts.", "r²SCAN+rVV10": 0.19, "PBEsol": 0.07, "rev-vdW-DF2": 0.1, "RPBE": 0.12}, {"member": "Ir", "r²SCAN+rVV10": 0.31, "PBEsol": 0.32, "rev-vdW-DF2": 0.31, "RPBE": 0.3}, {"member": "Mo", "r²SCAN+rVV10": -0.28, "PBEsol": -0.26, "rev-vdW-DF2": -0.28, "RPBE": -0.33}, {"member": "Nb", "note": "Its own record lists doubts.", "r²SCAN+rVV10": 0.01, "PBEsol": 0.04, "rev-vdW-DF2": -0.01, "RPBE": -0.08}, {"member": "Ni", "note": "Its own record lists doubts.", "r²SCAN+rVV10": 0.52, "PBEsol": 0.55, "rev-vdW-DF2": 0.56, "RPBE": 0.52}, {"member": "Os", "r²SCAN+rVV10": -0.16, "PBEsol": -0.14, "rev-vdW-DF2": -0.13, "RPBE": -0.16}, {"member": "Pd", "note": "Its own record lists doubts.", "r²SCAN+rVV10": 1.02, "PBEsol": 1.01, "rev-vdW-DF2": 0.99, "RPBE": 1.01}, {"member": "Rh", "r²SCAN+rVV10": 0.45, "PBEsol": 0.44, "rev-vdW-DF2": 0.43, "RPBE": 0.44}, {"member": "Ta", "r²SCAN+rVV10": -0.16, "PBEsol": -0.09, "rev-vdW-DF2": -0.13, "RPBE": -0.21}, {"member": "Ti", "r²SCAN+rVV10": -0.4, "PBEsol": -0.32, "rev-vdW-DF2": -0.37, "RPBE": -0.43}, {"member": "V", "note": "Its own record lists doubts.", "r²SCAN+rVV10": -0.5, "PBEsol": -0.5, "rev-vdW-DF2": -0.52, "RPBE": -0.54}, {"member": "Zn", "r²SCAN+rVV10": 0.92, "PBEsol": 1.01, "rev-vdW-DF2": 1.0, "RPBE": 0.9}], "agreement": {"margin": 0.04, "PBEsol against r²SCAN+rVV10": {"on_each_member's_sign": {"agree": 16, "disagree": 0, "too_close_to_tell": 1}, "on_each_pair's_order": {"agree": 130, "disagree": 0, "too_close_to_tell": 6}, "mean_difference": 0.0259, "mean_absolute_difference_as_percent_of_the_mean_size": 10.3, "mean_absolute_difference_in_changes_between_members_as_percent_of_their_mean_size": 10.6}, "rev-vdW-DF2 against r²SCAN+rVV10": {"on_each_member's_sign": {"agree": 16, "disagree": 0, "too_close_to_tell": 1}, "on_each_pair's_order": {"agree": 129, "disagree": 0, "too_close_to_tell": 7}, "mean_difference": 0.0106, "mean_absolute_difference_as_percent_of_the_mean_size": 7.9, "mean_absolute_difference_in_changes_between_members_as_percent_of_their_mean_size": 8.7}, "RPBE against r²SCAN+rVV10": {"on_each_member's_sign": {"agree": 16, "disagree": 0, "too_close_to_tell": 1}, "on_each_pair's_order": {"agree": 132, "disagree": 0, "too_close_to_tell": 4}, "mean_difference": -0.0294, "mean_absolute_difference_as_percent_of_the_mean_size": 7.4, "mean_absolute_difference_in_changes_between_members_as_percent_of_their_mean_size": 7.4}}}]}